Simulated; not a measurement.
{"material": "Pm-3m SrTl(110) on P6₃/mmc SrAgP(10-10)", "family": "metals on semiconductors and insulators", "design": {"substrate": "SrAgP", "film": "SrTl", "fit": 1}, "method": "One abrupt interface between two stoichiometric slabs in vacuum, at 0 K, with the film strained to the substrate. Indices are on the axes of each space group's standard setting. Each crystal was relaxed beforehand in r²SCAN+rVV10 in VASP. The learned potential PET-MAD ranked its faces and endings, and with D3 chose the arrangement, and but for magnetic metals and some other magnets set the film's thinning and inner displacements and each slab's far face, which DFT holds as they are. r²SCAN+rVV10 in our DFT code (PAW, 480 eV, dipole correction) relaxed up to 6 Å on each side of the interface, and the same atoms of each slab alone, for up to three pairs of endings. The values are those of the pair with the highest work of separation less the cost of its two cuts, which is the potential's less what the bare slabs gain in DFT. Band edges are those of the unstrained bulk crystals in HSE06, plus any spin–orbit shift from r²SCAN in VASP, lined up by the atoms' potentials in each slab's middle, and followed to the interface along any field there.", "check_against_measurements": {"summary": "The barriers were compared with published measurements on 249 pairs, whatever face was measured and with a pair's two barriers related by its measured gap, and were 0.45 eV off for electrons and 0.53 for holes (root mean square), with the largest misses on wide gaps. Their differences between two substrates under one metal beat predicting none, though for electrons only narrowly without the gaps of over 5 eV, but those between two metals on one substrate didn't: they were 0.44 eV off against 0.38, though 70% of those measured at 0.2 eV or more had the right sign. The works were compared with those of 62 pairs, mostly from liquid drops on ceramics or glass and then raised by 28% (the median by which the solid metals' calculated surface energies exceed their liquids' measured surface tensions), and were 0.76 J/m² too high on average, most of all on nitrides, SiC and diamond, and their differences were worse than predicting none (1.04 against 0.54 J/m²). The dipole is unchecked. Where two metals' barriers were calculated to differ by 0.65 eV or more, the measured difference was typically a third of that, so a ranking of metals is the calculation's, and may not hold in real contacts. The 25 electron barriers that were calculated at 0.6 eV or less, with 1.5 eV or more for holes, were 0.5 eV too low on average. About a fifth of the library was added after this comparison: most of its magnets, ordered alloys and semimetals, every crystal of over 24 atoms, and those with Pr, Nd or a noble gas. Eleven electron barriers with those metals, seven of them Cr's, were then 0.77 eV off, or 0.43 without Cr on BN, which was 2.2 eV too low. Three more were stopped unfinished.", "properties": {"electron barrier": {"bar": "missed, with an error in a change of substrate of 0.63 eV, against a bar of 0.40 and 1.31 for predicting no change", "least_change_taken_as_resolved": "0.65 eV"}, "hole barrier": {"bar": "missed, with an error in a change of substrate of 0.80 eV, against a bar of 0.40 and 1.71 for predicting no change", "least_change_taken_as_resolved": "0.8 eV"}}, "failed": {"a barrier's change between two metals on one substrate": "an error of 0.44 eV, against a bar of 0.40 and 0.38 for predicting no change", "work of separation": "an error in a change of 1.04 J/m², against a bar of 0.45 and 0.54 for predicting no change"}}, "known_limit": "Against measurements of liquid metals on crystals with a gap, this method's works of separation did worse than predicting no change. They are those of ideal, clean faces, and can be many times the measured ones, above all on diamond, SiC and nitrides.", "warnings": ["Nothing tests how far the two crystals would react in time, or whether this interface could be grown. Other faces, endings or oxygen contents can give very different values."], "caution": "Some of these results are doubtful; see the notes after them.", "substrate": {"formula": "SrAgP", "space_group": "P6_3/mmc", "lattice_lengths_A": [4.394, 4.394, 8.251], "face": "(10-10)", "cells_in_the_ending": 1, "outer_planes_before_relaxing": "Ag, P at 1.3 Å, Sr₂ at 2.5 Å", "on_the_relaxed_bare_face": "each element's outermost atom lies at a depth of 0.0 Å for Ag, 1.0 Å for P and 2.3 Å for Sr", "hse06_gap_eV": 0.94, "r2scan_rvv10_gap_without_spin_orbit_coupling_eV": 0.6, "spin_orbit_coupling_included": true, "bare_ionisation_energy_eV": 3.62, "bare_electron_affinity_eV": 2.68}, "film": {"formula": "SrTl", "space_group": "Pm-3m", "lattice_lengths_A": [4.033, 4.033, 4.033], "face": "(110)", "cells_in_the_ending": 1, "outer_planes_before_relaxing": "SrTl, SrTl at 2.9 Å", "on_the_relaxed_bare_face": "each element's outermost atom lies at a depth of 0.0 Å for Sr and 0.1 Å for Tl", "note": "The lattice lengths are the unstrained crystal's, and the bare levels the strained film's.", "bare_work_function_eV": 3.19}, "fit": "6 cells of SrTl(110) on 4 of SrAgP(10-10), with [001] along [0001], in 145.0 Å² and 204 atoms; the film is strained by +2.7% and +2.3% in the plane and −1.1% along its normal", "values": {"electron_barrier_eV": 0.79, "hole_barrier_eV": 0.15, "work_of_separation_J_per_m2": 0.9, "shortest_distance_across_A": 2.72, "interface_dipole_eV": -0.28}, "standard_errors": {"electron_barrier_eV": 0.2, "hole_barrier_eV": 0.2, "interface_dipole_eV": 0.2}, "definitions": {"electron_barrier_eV": "The substrate's conduction edge less the Fermi level.", "hole_barrier_eV": "The Fermi level less the substrate's valence edge.", "work_of_separation_J_per_m2": "The energy to part the interface into two relaxed slabs, with the film still strained.", "shortest_distance_across_A": "The shortest distance between an atom of the substrate and one of the film.", "interface_dipole_eV": "How far joining raises the film's levels against the substrate's, from where a common vacuum level puts them.", "standard_errors": "Rough allowances for tied endings, a field in a slab, charge in r²SCAN's bands or a semimetal's gap on the k-mesh. They aren't statistical, and leave out the method's own error."}, "search": ["the learned potential PET-MAD, with D3's dispersion, relaxed 32 placings, and has a work of separation of 0.89 J/m² for this one", "SrAgP ends, before relaxing and in one cell of its face, in Ag, P at 1.3 Å, Sr₂ at 2.5 Å", "SrTl ends, before relaxing and in one cell of its face, in SrTl, SrTl at 2.9 Å"], "other_endings": [], "bonding": "shortest distance across 2.72 Å (Tl–Ag, the film's atom first); contacts within 1.17 times their covalent radii and 0.7 Å of both atoms' shortest: Tl–Ag 2.8 per nm² at 2.72–2.83 Å, Sr–Ag 4.1 per nm² at 3.00–3.28 Å, Sr–P 2.8 per nm² at 3.09–3.22 Å", "structure": {"cell_A": [[0.0, 8.251, 0.0], [-17.576, 0.0, 0.0], [0.0, 0.0, 50.4]], "symbols": "Ag P Sr Sr Ag P Ag P Sr Sr Ag P Ag P Sr Sr Ag P Ag P Sr Sr Ag P Ag P Sr Sr Ag P Ag P Sr Sr P Ag Ag P Sr Sr Ag P Ag P Sr Sr Ag P Ag P Sr Sr Ag P Ag P Sr Sr Ag P Ag P Sr Sr Ag P Ag P Sr Sr P Ag Ag P Sr Sr Ag P Ag P Sr Sr Ag P Ag P Sr Sr Ag P Ag P Sr Sr Ag P Ag P Sr Sr Ag P Ag P Sr Sr P Ag Ag P Sr Sr Ag P Ag P Sr Sr Ag P Ag P Sr Sr Ag P Ag P Sr Sr Ag P Ag P Sr Sr Ag P Ag P Sr Sr P Ag Sr Tl Sr Tl Sr Tl Sr Tl Sr Tl Sr Tl Sr Tl Sr Tl Sr Tl Sr Tl Sr Tl Sr Tl Sr Tl Sr Tl Sr Tl Sr Tl Sr Tl Sr Tl Sr Tl Sr Tl Sr Tl Sr Tl Sr Tl Sr Tl Sr Tl Sr Tl Sr Tl Sr Tl Sr Tl Sr Tl", "substrate_atoms": 144, "positions_from_the_learned_potential_A": [[-10.98, 6.19, 6.78], [-13.18, 6.18, 7.76], [-10.98, 0.01, 9.1], [-10.98, 4.12, 9.09], [-8.79, 6.19, 10.3], [-8.79, 2.06, 10.19], [-10.98, 2.06, 11.56], [-10.99, 6.19, 11.56], [-8.79, 0.0, 12.82], [-8.79, 4.13, 12.82], [-10.98, 6.19, 14.09], [-10.98, 2.06, 14.09], [-13.18, 2.06, 15.36], [-13.18, 6.19, 15.36], [-10.98, 0.0, 16.63], [-10.98, 4.13, 16.63], [-8.79, 6.19, 17.9], [-8.79, 2.06, 17.9], [-10.98, 2.06, 19.16], [-10.98, 6.19, 19.16], [-8.79, 0.0, 20.43], [-8.79, 4.13, 20.43], [-10.98, 6.19, 21.7], [-10.98, 2.06, 21.7], [-13.18, 2.06, 22.97], [-13.18, 6.19, 22.97], [-10.98, 0.0, 24.24], [-10.98, 4.13, 24.24], [-8.8, 6.21, 25.53], [-8.78, 2.06, 25.52], [-10.98, 2.03, 26.76], [-10.98, 6.19, 26.91], [-13.21, 8.2, 28.12], [-13.27, 4.15, 27.97], [-10.97, 2.14, 29.28], [-13.27, 2.19, 30.44], [-6.59, 6.19, 6.78], [-8.79, 6.18, 7.76], [-6.59, 0.01, 9.1], [-6.59, 4.12, 9.09], [-4.4, 6.19, 10.3], [-4.39, 2.06, 10.19], [-6.59, 2.06, 11.56], [-6.59, 6.19, 11.56], [-4.39, 0.0, 12.82], [-4.39, 4.13, 12.82], [-6.59, 6.19, 14.09], [-6.59, 2.06, 14.09], [-8.79, 2.06, 15.36], [-8.79, 6.19, 15.36], [-6.59, 0.0, 16.63], [-6.59, 4.13, 16.63], [-4.39, 6.19, 17.9], [-4.39, 2.06, 17.9], [-6.59, 2.06, 19.16], [-6.59, 6.19, 19.16], [-4.39, 0.0, 20.43], [-4.39, 4.13, 20.43], [-6.59, 6.19, 21.7], [-6.59, 2.06, 21.7], [-8.79, 2.06, 22.97], [-8.79, 6.19, 22.97], [-6.59, 0.0, 24.24], [-6.59, 4.13, 24.24], [-4.4, 6.23, 25.5], [-4.41, 2.05, 25.46], [-6.57, 2.0, 26.75], [-6.58, 6.2, 26.85], [-8.75, 8.18, 28.13], [-8.7, 4.14, 27.95], [-6.44, 2.03, 29.27], [-8.65, 2.17, 30.42], [-2.2, 6.19, 6.78], [-4.39, 6.18, 7.76], [-2.19, 0.01, 9.1], [-2.2, 4.12, 9.09], [-0.0, 6.19, 10.3], [-0.0, 2.06, 10.19], [-2.19, 2.06, 11.56], [-2.2, 6.19, 11.56], [-0.0, 0.0, 12.82], [-0.0, 4.13, 12.82], [-2.2, 6.19, 14.09], [-2.2, 2.06, 14.09], [-4.39, 2.06, 15.36], [-4.39, 6.19, 15.36], [-2.2, 0.0, 16.63], [-2.2, 4.13, 16.63], [-0.0, 6.19, 17.9], [-0.0, 2.06, 17.9], [-2.2, 2.06, 19.16], [-2.2, 6.19, 19.16], [-0.0, 0.0, 20.43], [-0.0, 4.13, 20.43], [-2.2, 6.19, 21.7], [-2.2, 2.06, 21.7], [-4.39, 2.06, 22.97], [-4.39, 6.19, 22.97], [-2.2, 0.0, 24.24], [-2.2, 4.13, 24.24], [-17.57, 6.22, 25.51], [-17.55, 2.06, 25.47], [-2.19, 2.04, 26.6], [-2.2, 6.19, 26.81], [-4.33, 8.23, 28.07], [-4.36, 4.13, 27.88], [-2.21, 2.0, 29.04], [-4.18, 2.5, 30.48], [-15.38, 6.19, 6.78], [-17.57, 6.18, 7.76], [-15.38, 0.01, 9.1], [-15.38, 4.12, 9.09], [-13.18, 6.19, 10.3], [-13.18, 2.06, 10.19], [-15.38, 2.06, 11.56], [-15.38, 6.19, 11.56], [-13.18, 0.0, 12.82], [-13.18, 4.13, 12.82], [-15.38, 6.19, 14.09], [-15.38, 2.06, 14.09], [-17.58, 2.06, 15.36], [-17.58, 6.19, 15.36], [-15.38, 0.0, 16.63], [-15.38, 4.13, 16.63], [-13.18, 6.19, 17.9], [-13.18, 2.06, 17.9], [-15.38, 2.06, 19.16], [-15.38, 6.19, 19.16], [-13.18, 0.0, 20.43], [-13.18, 4.13, 20.43], [-15.38, 6.19, 21.7], [-15.38, 2.06, 21.7], [-17.58, 2.06, 22.97], [-17.58, 6.19, 22.97], [-15.38, 0.0, 24.24], [-15.38, 4.13, 24.24], [-13.17, 6.21, 25.53], [-13.19, 2.06, 25.53], [-15.4, 2.01, 26.77], [-15.39, 6.21, 26.86], [-0.06, 8.21, 28.1], [-0.07, 4.15, 27.95], [-15.5, 2.07, 29.3], [-0.21, 2.28, 30.49], [-16.75, 4.99, 43.62], [-13.82, 7.05, 43.47], [-13.82, 4.99, 40.69], [-16.75, 7.05, 40.83], [-16.75, 4.99, 37.91], [-13.82, 7.06, 37.91], [-13.94, 5.08, 35.35], [-16.81, 7.13, 34.91], [-16.28, 4.65, 32.04], [-13.42, 6.48, 32.33], [-10.89, 4.99, 43.62], [-7.96, 7.05, 43.47], [-7.96, 4.99, 40.69], [-10.89, 7.05, 40.83], [-10.89, 4.99, 37.91], [-7.96, 7.06, 37.91], [-7.88, 5.1, 35.34], [-10.9, 6.5, 34.57], [-10.93, 4.47, 31.46], [-8.36, 6.49, 32.25], [-5.03, 4.99, 43.62], [-2.1, 7.05, 43.47], [-2.11, 4.99, 40.69], [-5.03, 7.05, 40.83], [-5.03, 4.99, 37.91], [-2.1, 7.06, 37.91], [-2.1, 5.09, 35.06], [-5.06, 7.25, 35.0], [-5.27, 4.93, 32.3], [-1.47, 6.9, 31.9], [-16.75, 0.86, 43.62], [-13.82, 2.93, 43.47], [-13.82, 0.87, 40.69], [-16.75, 2.93, 40.83], [-16.75, 0.87, 37.91], [-13.82, 2.93, 37.91], [-13.6, 0.71, 35.19], [-16.53, 2.69, 34.94], [-15.81, 0.54, 32.01], [-13.49, 3.1, 33.0], [-10.89, 0.86, 43.62], [-7.96, 2.93, 43.47], [-7.96, 0.87, 40.69], [-10.89, 2.93, 40.83], [-10.89, 0.87, 37.91], [-7.96, 2.93, 37.91], [-8.23, 0.77, 35.17], [-10.89, 3.13, 34.91], [-10.93, 0.6, 32.06], [-8.26, 3.21, 32.92], [-5.03, 0.86, 43.62], [-2.1, 2.93, 43.47], [-2.11, 0.87, 40.69], [-5.03, 2.93, 40.83], [-5.03, 0.87, 37.91], [-2.1, 2.93, 37.91], [-2.11, 0.99, 34.59], [-5.26, 2.71, 34.98], [-6.04, 0.71, 32.05], [-2.1, 3.64, 32.02]], "relaxed_positions_A": [[-10.98, 6.19, 6.78], [-13.18, 6.18, 7.76], [-10.98, 0.01, 9.1], [-10.98, 4.12, 9.09], [-8.79, 6.19, 10.3], [-8.79, 2.06, 10.19], [-10.98, 2.06, 11.56], [-10.99, 6.19, 11.56], [-8.79, 0.0, 12.82], [-8.79, 4.13, 12.82], [-10.98, 6.19, 14.09], [-10.98, 2.06, 14.09], [-13.18, 2.06, 15.36], [-13.18, 6.19, 15.36], [-10.98, 0.0, 16.63], [-10.98, 4.13, 16.63], [-8.79, 6.19, 17.9], [-8.79, 2.06, 17.9], [-10.98, 2.06, 19.16], [-10.98, 6.19, 19.16], [-8.79, 0.0, 20.43], [-8.79, 4.13, 20.43], [-10.98, 6.19, 21.7], [-10.98, 2.06, 21.7], [-13.18, 2.06, 22.97], [-13.18, 6.19, 22.97], [-10.98, 0.0, 24.24], [-10.98, 4.13, 24.24], [-8.8, 6.21, 25.52], [-8.78, 2.05, 25.53], [-10.98, 2.03, 26.79], [-10.98, 6.18, 26.89], [-13.21, 8.17, 28.12], [-13.25, 4.15, 27.97], [-10.97, 2.15, 29.31], [-13.27, 2.16, 30.41], [-6.59, 6.19, 6.78], [-8.79, 6.18, 7.76], [-6.59, 0.01, 9.1], [-6.59, 4.12, 9.09], [-4.4, 6.19, 10.3], [-4.39, 2.06, 10.19], [-6.59, 2.06, 11.56], [-6.59, 6.19, 11.56], [-4.39, 0.0, 12.82], [-4.39, 4.13, 12.82], [-6.59, 6.19, 14.09], [-6.59, 2.06, 14.09], [-8.79, 2.06, 15.36], [-8.79, 6.19, 15.36], [-6.59, 0.0, 16.63], [-6.59, 4.13, 16.63], [-4.39, 6.19, 17.9], [-4.39, 2.06, 17.9], [-6.59, 2.06, 19.16], [-6.59, 6.19, 19.16], [-4.39, 0.0, 20.43], [-4.39, 4.13, 20.43], [-6.59, 6.19, 21.7], [-6.59, 2.06, 21.7], [-8.79, 2.06, 22.97], [-8.79, 6.19, 22.97], [-6.59, 0.0, 24.24], [-6.59, 4.13, 24.24], [-4.4, 6.22, 25.48], [-4.41, 2.05, 25.47], [-6.57, 2.01, 26.77], [-6.57, 6.2, 26.84], [-8.74, 8.16, 28.13], [-8.7, 4.15, 27.97], [-6.43, 2.0, 29.28], [-8.66, 2.16, 30.4], [-2.2, 6.19, 6.78], [-4.39, 6.18, 7.76], [-2.19, 0.01, 9.1], [-2.2, 4.12, 9.09], [-0.0, 6.19, 10.3], [-0.0, 2.06, 10.19], [-2.19, 2.06, 11.56], [-2.2, 6.19, 11.56], [0.0, 0.0, 12.82], [0.0, 4.13, 12.82], [-2.2, 6.19, 14.09], [-2.2, 2.06, 14.09], [-4.39, 2.06, 15.36], [-4.39, 6.19, 15.36], [-2.2, 0.0, 16.63], [-2.2, 4.13, 16.63], [0.0, 6.19, 17.9], [0.0, 2.06, 17.9], [-2.2, 2.06, 19.16], [-2.2, 6.19, 19.16], [0.0, 0.0, 20.43], [0.0, 4.13, 20.43], [-2.2, 6.19, 21.7], [-2.2, 2.06, 21.7], [-4.39, 2.06, 22.97], [-4.39, 6.19, 22.97], [-2.2, 0.0, 24.24], [-2.2, 4.13, 24.24], [-17.56, 6.22, 25.5], [-17.55, 2.05, 25.47], [-2.18, 2.05, 26.6], [-2.21, 6.2, 26.79], [-4.32, 8.22, 28.05], [-4.34, 4.15, 27.88], [-2.21, 2.03, 29.05], [-4.18, 2.46, 30.45], [-15.38, 6.19, 6.78], [-17.57, 6.18, 7.76], [-15.38, 0.01, 9.1], [-15.38, 4.12, 9.09], [-13.18, 6.19, 10.3], [-13.18, 2.06, 10.19], [-15.38, 2.06, 11.56], [-15.38, 6.19, 11.56], [-13.18, 0.0, 12.82], [-13.18, 4.13, 12.82], [-15.38, 6.19, 14.09], [-15.38, 2.06, 14.09], [-17.58, 2.06, 15.36], [-17.58, 6.19, 15.36], [-15.38, 0.0, 16.63], [-15.38, 4.13, 16.63], [-13.18, 6.19, 17.9], [-13.18, 2.06, 17.9], [-15.38, 2.06, 19.16], [-15.38, 6.19, 19.16], [-13.18, 0.0, 20.43], [-13.18, 4.13, 20.43], [-15.38, 6.19, 21.7], [-15.38, 2.06, 21.7], [-17.58, 2.06, 22.97], [-17.58, 6.19, 22.97], [-15.38, 0.0, 24.24], [-15.38, 4.13, 24.24], [-13.17, 6.21, 25.52], [-13.19, 2.04, 25.54], [-15.41, 2.01, 26.79], [-15.39, 6.2, 26.85], [-0.07, 8.15, 28.13], [-0.08, 4.16, 27.95], [-15.51, 2.08, 29.32], [-0.21, 2.24, 30.44], [-16.75, 4.99, 43.66], [-13.82, 7.05, 43.5], [-13.82, 4.99, 40.73], [-16.75, 7.05, 40.87], [-16.74, 4.99, 37.95], [-13.82, 7.05, 37.95], [-13.92, 5.08, 35.35], [-16.8, 7.08, 34.91], [-16.3, 4.7, 31.97], [-13.45, 6.53, 32.33], [-10.89, 4.99, 43.66], [-7.96, 7.05, 43.5], [-7.96, 4.99, 40.73], [-10.89, 7.05, 40.87], [-10.89, 4.99, 37.95], [-7.96, 7.05, 37.95], [-7.92, 5.1, 35.35], [-10.91, 6.6, 34.7], [-10.93, 4.52, 31.49], [-8.35, 6.53, 32.26], [-5.03, 4.99, 43.66], [-2.1, 7.05, 43.5], [-2.1, 4.99, 40.73], [-5.03, 7.05, 40.87], [-5.03, 4.99, 37.95], [-2.1, 7.05, 37.95], [-2.1, 5.06, 35.04], [-5.08, 7.18, 35.02], [-5.29, 4.92, 32.24], [-1.55, 6.87, 31.73], [-16.75, 0.86, 43.66], [-13.82, 2.92, 43.5], [-13.82, 0.86, 40.73], [-16.75, 2.93, 40.87], [-16.74, 0.87, 37.95], [-13.82, 2.93, 37.95], [-13.62, 0.72, 35.2], [-16.57, 2.75, 34.93], [-15.86, 0.55, 32.04], [-13.54, 3.09, 32.96], [-10.89, 0.86, 43.66], [-7.96, 2.92, 43.5], [-7.96, 0.86, 40.73], [-10.89, 2.93, 40.87], [-10.89, 0.87, 37.95], [-7.96, 2.93, 37.95], [-8.23, 0.78, 35.18], [-10.9, 3.04, 34.93], [-10.92, 0.62, 32.11], [-8.22, 3.21, 32.88], [-5.03, 0.86, 43.66], [-2.1, 2.92, 43.5], [-2.1, 0.86, 40.73], [-5.03, 2.93, 40.87], [-5.03, 0.87, 37.95], [-2.1, 2.93, 37.95], [-2.11, 0.94, 34.47], [-5.25, 2.78, 34.99], [-6.02, 0.71, 32.06], [-2.1, 3.66, 31.95]], "largest_force_eV_per_A": 0.022}, "notes_on_the_results": {"warnings": ["The Fermi level has reached r²SCAN's own valence band, whose carriers hold it back, so the barriers are less sure. The edges are read just behind the relaxed atoms."]}, "run_times": ["structure search with the learned potential PET-MAD and D3 (204 atoms): 380 s on 16 vCPUs (AMD EPYC).", "r²SCAN+rVV10 potentials and edges of a bulk crystal in our DFT code (6 atoms): 4 s on 16 vCPUs (AMD EPYC).", "HSE06 band edges of a bulk crystal in our DFT code (6 atoms): 20 s on 16 vCPUs (Intel Xeon).", "r²SCAN+rVV10 relaxation of a slab in our DFT code, 3 runs (60 to 204 atoms): 65 to 732 s each on 16 vCPUs (AMD EPYC).", "r²SCAN+rVV10 single point of a slab in our DFT code (204 atoms): 273 s on 60 vCPUs (AMD EPYC).", "r²SCAN+rVV10 single point of a slab in our DFT code, 2 runs (60 to 144 atoms): 47 to 272 s each on 16 vCPUs (AMD EPYC)."]}